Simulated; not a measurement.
{"step": "Al(C2H5)(CH3O)* → Al(CH3O)* + C2H5*", "face": "Al₃Ta(110)", "method": "r²SCAN+rVV10 single points in two plane-wave PAW programs, our DFT code and VASP 6.6.1 (at 600 eV, mostly on its GW or hard potentials, with real-space projectors and from a rough start in RPBE), on a saddle and the minima on its two sides, as rev-vdW-DF2 made them from a learned potential's path. They share the slab of 84 atoms, the k-mesh and the smearing. Both values are without spin, so that they can be compared. rev-vdW-DF2 found no moment at the saddle, though r²SCAN may have a lower, magnetic state. The minima needn't be the lowest states of the reactants and products, and a star marks what is adsorbed. This tests the programs, and says nothing of the functional's own error.", "bonded": {"before": "Al to 4 Al and 1 Ta; O to 1 Al", "top": "Al to 4 Al and 1 Ta; C to 1 Al; O to 1 Al", "after": "Al to 4 Al and 1 Ta; C to 1 Al; O to 1 Al"}, "top_above_the_minimum_before_it_eV": {"our DFT code": 1.042, "VASP": 1.04, "difference": "0.002 eV, 0.2% of their mean size"}, "top_above_the_minimum_after_it_eV": {"our DFT code": 0.122, "VASP": 0.118, "difference": "0.004 eV, 3.3% of their mean size"}, "run_times": ["r²SCAN+rVV10 single point on a slab in our DFT code, with a search for lower electronic states, 3 runs (97 atoms): 165 to 324 s each on 16 vCPUs (AMD EPYC, Intel Xeon)."]}